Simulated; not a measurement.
{"reaction": "W(SiH3)Cl5 → WCl5 + SiH3", "what": "Loss of SiH3 from pentachloro(silyl)tungsten as a radical, in the gas", "ligands": {"SiH3": "silyl"}, "about": "Each species is calculated as one uncharged molecule in vacuum, in its lowest form found, whatever its form in a real solid, liquid or vapour. Molecules are chosen to fill series, and some have never been made.", "series": ["Loss of X from WCl5X as a radical, in the gas"], "method": {"program": "The DFT code, in Gaussian basis sets, with all electrons and scalar relativity (X2C).", "structures": "Shapes, conformers and spins were searched with the learned potential OrbMol-v2. The lowest few of each spin were then relaxed in PBE0-D3(BJ), which also gave the harmonic vibrations. That used x2c-TZVPPall on C and H, and the energies' basis on other atoms."}, "no_result": "No intact minimum of W(SiH3)Cl5 was found: in PBE0-D3(BJ) it rearranged as it relaxed, with 1 Cl–Si bond formed.", "run_times": ["search over shapes, conformers and spins, with the learned potential OrbMol-v2, 3 runs (4 to 10 atoms): 11 to 36 s each on 4 vCPUs (AMD EPYC).", "PBE0-D3(BJ) relaxations and vibrations, in the DFT code (10 atoms): 450 s on 8 vCPUs (AMD EPYC).", "PBE0-D3(BJ) relaxations and vibrations, in the DFT code, 2 runs (4 to 6 atoms): 9 to 1,772 s each on 4 vCPUs (AMD EPYC).", "single points in four functionals, with PBE0's charges and bond orders, in the DFT code, 2 runs (4 to 6 atoms): 11 to 186 s each on 4 vCPUs (AMD EPYC)."]}